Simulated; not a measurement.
{"material": "I4/mmm NbGa₃(101) on P6₃/mmc AgCoO₂(0001)", "family": "metals on semiconductors and insulators", "design": {"substrate": "AgCoO2", "film": "NbGa3", "fit": 1}, "method": "One abrupt interface between two stoichiometric slabs in vacuum, at 0 K, with the film strained to the substrate. Indices are on the axes of each space group's standard setting. Each crystal was relaxed beforehand in r²SCAN+rVV10 in VASP. The learned potential PET-MAD ranked its faces and endings, and with D3 chose the arrangement, and but for magnetic metals and some other magnets set the film's thinning and inner displacements and each slab's far face, which DFT holds as they are. r²SCAN+rVV10 in our DFT code (PAW, 480 eV, dipole correction) relaxed up to 6 Å on each side of the interface, and the same atoms of each slab alone, for up to three pairs of endings. The values are those of the pair with the highest work of separation less the cost of its two cuts, which is the potential's less what the bare slabs gain in DFT. Band edges are those of the unstrained bulk crystals in HSE06, plus any spin–orbit shift from r²SCAN in VASP, lined up by the atoms' potentials in each slab's middle, and followed to the interface along any field there.", "check_against_measurements": {"summary": "The barriers were compared with published measurements on 249 pairs, whatever face was measured and with a pair's two barriers related by its measured gap, and were 0.45 eV off for electrons and 0.53 for holes (root mean square), with the largest misses on wide gaps. Their differences between two substrates under one metal beat predicting none, though for electrons only narrowly without the gaps of over 5 eV, but those between two metals on one substrate didn't: they were 0.44 eV off against 0.38, though 70% of those measured at 0.2 eV or more had the right sign. The works were compared with those of 62 pairs, mostly from liquid drops on ceramics or glass and then raised by 28% (the median by which the solid metals' calculated surface energies exceed their liquids' measured surface tensions), and were 0.76 J/m² too high on average, most of all on nitrides, SiC and diamond, and their differences were worse than predicting none (1.04 against 0.54 J/m²). The dipole is unchecked. Where two metals' barriers were calculated to differ by 0.65 eV or more, the measured difference was typically a third of that, so a ranking of metals is the calculation's, and may not hold in real contacts. The 25 electron barriers that were calculated at 0.6 eV or less, with 1.5 eV or more for holes, were 0.5 eV too low on average. About a fifth of the library was added after this comparison: most of its magnets, ordered alloys and semimetals, every crystal of over 24 atoms, and those with Pr, Nd or a noble gas. Eleven electron barriers with those metals, seven of them Cr's, were then 0.77 eV off, or 0.43 without Cr on BN, which was 2.2 eV too low. Three more were stopped unfinished.", "properties": {"electron barrier": {"bar": "missed, with an error in a change of substrate of 0.63 eV, against a bar of 0.40 and 1.31 for predicting no change", "least_change_taken_as_resolved": "0.65 eV"}, "hole barrier": {"bar": "missed, with an error in a change of substrate of 0.80 eV, against a bar of 0.40 and 1.71 for predicting no change", "least_change_taken_as_resolved": "0.8 eV"}}, "failed": {"a barrier's change between two metals on one substrate": "an error of 0.44 eV, against a bar of 0.40 and 0.38 for predicting no change", "work of separation": "an error in a change of 1.04 J/m², against a bar of 0.45 and 0.54 for predicting no change"}}, "known_limit": "Against measurements of liquid metals on crystals with a gap, this method's works of separation did worse than predicting no change. They are those of ideal, clean faces, and can be many times the measured ones, above all on diamond, SiC and nitrides.", "warnings": ["Nothing tests how far the two crystals would react in time, or whether this interface could be grown. Other faces, endings or oxygen contents can give very different values."], "caution": "Some of these results are doubtful; see the notes after them.", "substrate": {"formula": "AgCoO2", "space_group": "P6_3/mmc", "lattice_lengths_A": [2.853, 2.853, 12.242], "face": "(0001)", "cells_in_the_ending": 2, "outer_planes_before_relaxing": "Ag, O₂ at 2.1 Å", "on_the_relaxed_bare_face": "each element's outermost atom lies at a depth of 0.0 Å for Ag, 1.8 Å for O and 2.7 Å for Co", "hse06_gap_eV": 2.8, "r2scan_rvv10_gap_without_spin_orbit_coupling_eV": 1.12, "spin_orbit_coupling_included": true, "bare_ionisation_energy_eV": 5.78, "bare_electron_affinity_eV": 2.98}, "film": {"formula": "NbGa3", "space_group": "I4/mmm", "lattice_lengths_A": [3.779, 3.779, 8.69], "face": "(101)", "cells_in_the_ending": 1, "outer_planes_before_relaxing": "Ga, Ga at 0.9 Å, Nb at 1.7 Å, Ga at 2.6 Å", "on_the_relaxed_bare_face": "each element's outermost atom lies at a depth of 0.0 Å for Ga and 1.6 Å for Nb", "note": "The lattice lengths are the unstrained crystal's, and the bare levels the strained film's.", "bare_work_function_eV": 4.36}, "fit": "3 cells of NbGa₃(101) on 8 of AgCoO₂(0001), with [13-1] along [1-540], in 56.4 Å² and 176 atoms; the film is strained by +4.3% and +0.7% in the plane and −1.0% along its normal", "values": {"electron_barrier_eV": 1.07, "hole_barrier_eV": 1.72, "work_of_separation_J_per_m2": 3.07, "shortest_distance_across_A": 1.9, "interface_dipole_eV": 0.3}, "standard_errors": {}, "definitions": {"electron_barrier_eV": "The substrate's conduction edge less the Fermi level.", "hole_barrier_eV": "The Fermi level less the substrate's valence edge.", "work_of_separation_J_per_m2": "The energy to part the interface into two relaxed slabs, with the film still strained.", "shortest_distance_across_A": "The shortest distance between an atom of the substrate and one of the film.", "interface_dipole_eV": "How far joining raises the film's levels against the substrate's, from where a common vacuum level puts them."}, "search": ["the learned potential PET-MAD, with D3's dispersion, relaxed 32 placings of 2 pairs of endings, and has a work of separation of 2.86 J/m² for this one", "AgCoO₂(0001) is made neutral by a partly filled outer plane, and ends, before relaxing and in 2 cells of its face, in Ag, O₂ at 2.1 Å", "NbGa₃ ends, before relaxing and in one cell of its face, in Ga, Ga at 0.9 Å, Nb at 1.7 Å, Ga at 2.6 Å"], "other_endings": ["in the same DFT with NbGa₃ ending in Ga, Nb at 0.9 Å, Ga at 1.7 Å, Ga at 2.6 Å, which ranks 0.65 J/m² behind: electron barrier 1.49 eV, hole barrier 1.31 eV, dipole +0.01 eV and work of separation 2.38 J/m², with a bare work function of 4.48 eV for NbGa₃ and Ga–Ag nearest across (its joined cell's furthest atom, of Ag, moved 2.78 Å; less sure, for states deep in a bare slab's gap, a rearranged joined cell and a rearranged bare slab)"], "bonding": "shortest distance across 1.90 Å (Ga–O, the film's atom first); contacts within 1.17 times their covalent radii and 0.7 Å of both atoms' shortest: Ga–O 5.3 per nm² at 1.90–1.97 Å, Ga–Ag 16.0 per nm² at 2.62–3.02 Å, Nb–Ag 8.9 per nm² at 2.89–3.00 Å", "structure": {"cell_A": [[5.706, 4.941, 0.0], [-5.706, 4.941, 0.0], [0.0, 0.0, 51.2]], "symbols": "Ag O O Co Co O O Ag Ag O O Co Co O O Ag Ag O O Co Co O O Ag Ag O O Co Co O O Ag Ag O O Co Co O O Ag Ag O O Co Co O O Ag Ag O O Co Co O O Ag Ag O O Co Co O O Ag Ag O O Co Co O O Ag Ag O O Co Co O O Ag Ag O O Co Co O O Ag Ag O O Co Co O O Ag Ag O O Co Co O O Ag Ag O O Co Co O O Ag Ag O O Co Co O O Ag Ag O O Co Co O O Ag Ga Nb Ga Ga Ga Nb Ga Ga Ga Nb Ga Ga Ga Nb Ga Ga Ga Nb Ga Ga Ga Nb Ga Ga Ga Nb Ga Ga Ga Nb Ga Ga Ga Nb Ga Ga Ga Nb Ga Ga Ga Nb Ga Ga Ga Nb Ga Ga", "substrate_atoms": 128, "positions_from_the_learned_potential_A": [[4.29, 5.61, 6.85], [4.28, 4.15, 8.57], [-2.85, 6.56, 8.53], [-2.85, 4.94, 9.53], [-1.43, 7.42, 9.47], [-1.43, 5.78, 10.45], [2.85, 3.28, 10.43], [-1.43, 5.76, 12.54], [2.85, 3.29, 12.54], [-1.43, 5.76, 14.65], [2.85, 3.29, 14.65], [-2.85, 4.94, 15.6], [-1.43, 7.41, 15.6], [4.28, 4.12, 16.56], [-2.85, 6.59, 16.56], [4.28, 4.12, 18.66], [-2.85, 6.59, 18.66], [4.28, 4.12, 20.77], [-2.85, 6.59, 20.77], [-2.85, 4.94, 21.73], [-1.43, 7.41, 21.73], [-1.43, 5.76, 22.68], [2.85, 3.29, 22.68], [-1.43, 5.76, 24.79], [2.85, 3.29, 24.79], [-1.42, 5.77, 26.9], [2.86, 3.3, 26.89], [-2.85, 4.96, 27.82], [-1.42, 7.41, 27.84], [4.27, 4.12, 28.84], [-2.85, 6.59, 28.74], [1.43, 3.85, 31.05], [1.43, 5.61, 6.85], [1.43, 4.15, 8.57], [-0.0, 1.62, 8.53], [-0.0, 0.0, 9.53], [1.43, 2.48, 9.47], [-4.28, 5.78, 10.45], [-0.0, 3.28, 10.43], [-4.28, 5.76, 12.54], [-0.0, 3.29, 12.54], [-4.28, 5.76, 14.65], [-0.0, 3.29, 14.65], [0.0, 0.0, 15.6], [1.43, 2.47, 15.6], [1.43, 4.12, 16.56], [-0.0, 1.65, 16.56], [1.43, 4.12, 18.66], [-0.0, 1.65, 18.66], [1.43, 4.12, 20.77], [-0.0, 1.65, 20.77], [0.0, 0.0, 21.73], [1.43, 2.47, 21.73], [-4.28, 5.76, 22.68], [-0.0, 3.29, 22.68], [-4.28, 5.76, 24.79], [-0.0, 3.29, 24.79], [-4.28, 5.76, 26.88], [-0.01, 3.3, 26.89], [-0.01, 0.02, 27.83], [1.42, 2.49, 27.82], [1.42, 4.12, 28.8], [-0.01, 1.65, 28.74], [-0.36, 1.63, 30.84], [-4.27, 5.61, 6.85], [-4.28, 4.15, 8.57], [-0.0, 6.56, 8.53], [-0.0, 4.94, 9.53], [1.43, 7.42, 9.47], [1.43, 5.78, 10.45], [-0.0, 8.22, 10.43], [1.43, 5.76, 12.54], [-0.0, 8.24, 12.54], [1.43, 5.76, 14.65], [-0.0, 8.24, 14.65], [-0.0, 4.94, 15.6], [1.43, 7.41, 15.6], [-4.28, 4.12, 16.56], [-0.0, 6.59, 16.56], [-4.28, 4.12, 18.66], [-0.0, 6.59, 18.66], [-4.28, 4.12, 20.77], [-0.0, 6.59, 20.77], [-0.0, 4.94, 21.73], [1.43, 7.41, 21.73], [1.43, 5.76, 22.68], [-0.0, 8.24, 22.68], [1.43, 5.76, 24.79], [-0.0, 8.24, 24.79], [1.42, 5.76, 26.9], [-0.01, 8.24, 26.89], [0.01, 4.95, 27.85], [1.42, 7.41, 27.83], [-4.28, 4.16, 28.81], [0.02, 6.58, 28.8], [-2.51, 6.56, 30.84], [-1.42, 5.61, 6.85], [-1.43, 4.15, 8.57], [2.85, 6.56, 8.53], [2.85, 4.94, 9.53], [-1.43, 2.48, 9.47], [4.28, 5.78, 10.45], [-2.85, 3.28, 10.43], [4.28, 5.76, 12.54], [-2.85, 3.29, 12.54], [4.28, 5.76, 14.65], [-2.85, 3.29, 14.65], [2.85, 4.94, 15.6], [-1.43, 2.47, 15.6], [-1.43, 4.12, 16.56], [2.85, 6.59, 16.56], [-1.43, 4.12, 18.66], [2.85, 6.59, 18.66], [-1.43, 4.12, 20.77], [2.85, 6.59, 20.77], [2.85, 4.94, 21.73], [-1.43, 2.47, 21.73], [4.28, 5.76, 22.68], [-2.85, 3.29, 22.68], [4.28, 5.76, 24.79], [-2.85, 3.29, 24.79], [4.27, 5.77, 26.9], [-2.85, 3.3, 26.89], [2.84, 4.95, 27.85], [-1.44, 2.47, 27.84], [-1.43, 4.12, 28.84], [2.83, 6.58, 28.8], [1.42, 6.64, 30.68], [-0.48, 5.17, 44.35], [-0.48, 8.41, 43.41], [1.42, 6.41, 43.06], [-4.29, 4.28, 41.76], [-0.49, 7.02, 41.01], [1.42, 4.95, 40.04], [1.42, 7.82, 39.23], [-0.49, 5.73, 38.38], [-0.49, 8.59, 37.53], [1.41, 6.52, 36.66], [-4.29, 4.48, 35.78], [-0.47, 7.33, 34.94], [1.41, 5.18, 34.04], [1.41, 8.12, 33.23], [-0.47, 6.12, 32.44], [-4.29, 4.31, 30.72], [3.32, 5.17, 44.35], [-2.39, 3.47, 43.41], [-0.48, 1.46, 43.06], [-0.48, 4.28, 41.76], [-2.39, 2.08, 41.01], [5.22, 4.95, 40.04], [-0.49, 2.87, 39.23], [3.32, 5.73, 38.38], [-2.39, 3.65, 37.53], [-0.49, 1.59, 36.65], [-0.48, 4.48, 35.8], [-2.4, 2.39, 34.94], [5.18, 5.15, 34.09], [-0.51, 3.21, 33.25], [3.29, 6.11, 32.44], [-1.39, 4.1, 30.76], [-4.29, 5.17, 44.35], [1.42, 3.47, 43.41], [-2.38, 6.41, 43.06], [3.32, 4.28, 41.76], [1.41, 2.08, 41.01], [-2.39, 4.95, 40.04], [3.32, 2.87, 39.23], [-4.29, 5.73, 38.38], [1.42, 3.65, 37.53], [-2.39, 6.53, 36.65], [3.31, 4.48, 35.8], [1.42, 2.48, 34.98], [-2.35, 5.16, 34.09], [3.34, 3.21, 33.25], [-4.29, 6.12, 32.66], [4.25, 4.09, 30.77]], "relaxed_positions_A": [[4.29, 5.61, 6.85], [4.28, 4.15, 8.57], [-2.85, 6.56, 8.53], [-2.85, 4.94, 9.53], [-1.43, 7.42, 9.47], [-1.43, 5.78, 10.45], [2.85, 3.28, 10.43], [-1.43, 5.76, 12.54], [2.85, 3.29, 12.54], [-1.43, 5.76, 14.65], [2.85, 3.29, 14.65], [-2.85, 4.94, 15.6], [-1.43, 7.41, 15.6], [4.28, 4.12, 16.56], [-2.85, 6.59, 16.56], [4.28, 4.12, 18.66], [-2.85, 6.59, 18.66], [4.28, 4.12, 20.77], [-2.85, 6.59, 20.77], [-2.85, 4.94, 21.73], [-1.43, 7.41, 21.73], [-1.43, 5.76, 22.68], [2.85, 3.29, 22.68], [-1.43, 5.76, 24.79], [2.85, 3.29, 24.79], [-1.41, 5.76, 26.89], [2.87, 3.3, 26.89], [-2.85, 4.95, 27.83], [-1.42, 7.4, 27.85], [4.3, 4.11, 28.87], [-2.86, 6.58, 28.74], [1.41, 3.83, 31.08], [1.43, 5.61, 6.85], [1.43, 4.15, 8.57], [-0.0, 1.62, 8.53], [-0.0, 0.0, 9.53], [1.43, 2.48, 9.47], [-4.28, 5.78, 10.45], [-0.0, 3.28, 10.43], [-4.28, 5.76, 12.54], [0.0, 3.29, 12.54], [-4.28, 5.76, 14.65], [0.0, 3.29, 14.65], [0.0, 0.0, 15.6], [1.43, 2.47, 15.6], [1.43, 4.12, 16.56], [0.0, 1.65, 16.56], [1.43, 4.12, 18.66], [0.0, 1.65, 18.66], [1.43, 4.12, 20.77], [0.0, 1.65, 20.77], [0.0, 0.0, 21.73], [1.43, 2.47, 21.73], [-4.28, 5.76, 22.68], [0.0, 3.29, 22.68], [-4.28, 5.76, 24.79], [0.0, 3.29, 24.79], [-4.28, 5.75, 26.87], [-0.01, 3.3, 26.89], [-0.01, 0.0, 27.83], [1.43, 2.48, 27.83], [1.43, 4.11, 28.83], [0.0, 1.63, 28.74], [-0.43, 1.69, 30.83], [-4.27, 5.61, 6.85], [-4.28, 4.15, 8.57], [-0.0, 6.56, 8.53], [-0.0, 4.94, 9.53], [1.43, 7.42, 9.47], [1.43, 5.78, 10.45], [-0.0, 8.22, 10.43], [1.43, 5.76, 12.54], [0.0, 8.24, 12.54], [1.43, 5.76, 14.65], [0.0, 8.24, 14.65], [0.0, 4.94, 15.6], [1.43, 7.41, 15.6], [-4.28, 4.12, 16.56], [0.0, 6.59, 16.56], [-4.28, 4.12, 18.66], [0.0, 6.59, 18.66], [-4.28, 4.12, 20.77], [0.0, 6.59, 20.77], [0.0, 4.94, 21.73], [1.43, 7.41, 21.73], [1.43, 5.76, 22.68], [0.0, 8.24, 22.68], [1.43, 5.76, 24.79], [0.0, 8.24, 24.79], [1.43, 5.75, 26.91], [0.0, 8.23, 26.9], [0.01, 4.94, 27.87], [1.43, 7.39, 27.84], [-4.28, 4.15, 28.82], [0.02, 6.57, 28.83], [-2.45, 6.64, 30.83], [-1.42, 5.61, 6.85], [-1.43, 4.15, 8.57], [2.85, 6.56, 8.53], [2.85, 4.94, 9.53], [-1.43, 2.48, 9.47], [4.28, 5.78, 10.45], [-2.85, 3.28, 10.43], [4.28, 5.76, 12.54], [-2.85, 3.29, 12.54], [4.28, 5.76, 14.65], [-2.85, 3.29, 14.65], [2.85, 4.94, 15.6], [-1.43, 2.47, 15.6], [-1.43, 4.12, 16.56], [2.85, 6.59, 16.56], [-1.43, 4.12, 18.66], [2.85, 6.59, 18.66], [-1.43, 4.12, 20.77], [2.85, 6.59, 20.77], [2.85, 4.94, 21.73], [-1.43, 2.47, 21.73], [4.28, 5.76, 22.68], [-2.85, 3.29, 22.68], [4.28, 5.76, 24.79], [-2.85, 3.29, 24.79], [4.27, 5.76, 26.9], [-2.86, 3.29, 26.9], [2.84, 4.94, 27.88], [-1.44, 2.46, 27.85], [-1.44, 4.11, 28.87], [2.84, 6.57, 28.83], [1.42, 6.6, 30.69], [-0.48, 5.22, 44.38], [-0.48, 8.46, 43.44], [1.42, 6.46, 43.09], [-4.29, 4.33, 41.79], [-0.49, 7.07, 41.05], [1.42, 5.0, 40.07], [1.42, 7.87, 39.26], [-0.49, 5.78, 38.41], [-0.49, 8.64, 37.56], [1.42, 6.57, 36.68], [-4.29, 4.51, 35.82], [-0.48, 7.37, 34.98], [1.42, 5.18, 34.04], [1.41, 8.09, 33.26], [-0.48, 6.12, 32.47], [-4.27, 4.33, 30.72], [3.32, 5.22, 44.38], [-2.39, 3.52, 43.44], [-0.48, 1.52, 43.09], [-0.48, 4.33, 41.79], [-2.39, 2.13, 41.05], [5.22, 5.0, 40.07], [-0.49, 2.92, 39.26], [3.32, 5.78, 38.41], [-2.39, 3.7, 37.56], [-0.49, 1.63, 36.69], [-0.49, 4.51, 35.82], [-2.39, 2.42, 34.98], [5.21, 5.17, 34.08], [-0.51, 3.21, 33.29], [3.31, 6.11, 32.47], [-1.59, 4.09, 30.84], [-4.29, 5.22, 44.38], [1.42, 3.52, 43.44], [-2.38, 6.46, 43.09], [3.32, 4.33, 41.79], [1.41, 2.13, 41.05], [-2.39, 5.0, 40.07], [3.32, 2.92, 39.26], [-4.29, 5.78, 38.41], [1.42, 3.7, 37.56], [-2.39, 6.57, 36.69], [3.32, 4.51, 35.82], [1.42, 2.5, 35.01], [-2.38, 5.17, 34.08], [3.35, 3.22, 33.29], [-4.29, 6.19, 32.65], [4.44, 4.08, 30.84]], "largest_force_eV_per_A": 0.029}, "notes_on_the_results": {"warnings": ["The slab of AgCoO₂ carries a field, by which its levels are put 0.18 eV lower at the interface than in its middle. The values are less sure for that.", "Alone, the slab of AgCoO₂ has states deep in its gap, as a face that isn't fully reconstructed does. Its bare levels, the dipole and the work may therefore be far from a real surface's, and so may the line-up where the crystals hardly bond.", "The joined cell has rearranged, moving an atom of Ag in AgCoO₂ by 2.6 Å and an atom of Ga in NbGa₃ by 3.1 Å, and another search could end elsewhere.", "Alone, the slab of AgCoO₂ has rearranged, moving an atom of Ag by 1.8 Å. Its bare levels are that slab's, and the work is measured against it."]}, "run_times": ["structure search with the learned potential PET-MAD and D3 (176 atoms): 559 s on 16 vCPUs (AMD EPYC).", "r²SCAN+rVV10 potentials and edges of a bulk crystal in our DFT code (8 atoms): 4 s on 16 vCPUs (AMD EPYC).", "HSE06 band edges of a bulk crystal in our DFT code (8 atoms): 9 s on 16 vCPUs (AMD EPYC).", "r²SCAN+rVV10 relaxation of a slab in our DFT code, 5 runs (48 to 176 atoms): 34 to 1,094 s each on 16 vCPUs (Intel Xeon).", "r²SCAN+rVV10 single point of a slab in our DFT code, 5 runs (48 to 176 atoms): 36 to 643 s each on 16 vCPUs (Intel Xeon)."]}